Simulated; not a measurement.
{"formula": "KEuZnTe3", "space_group": "Cmcm", "property": "Bader charges", "method": {"name": "r²SCAN+rVV10, with Bader's analysis of the density", "program": "our DFT code", "known_error": "In our tests on over 100 crystals, our DFT code's and VASP's mean charges of an element differed by 0.01 e in the median, and by about 0.3 e at most, in perchlorates, where our DFT code's match a calculation with all the electrons."}, "notes": ["A Bader charge is not an oxidation state: in a salt it's usually smaller, and in an alloy it also counts how the atoms share the space.", "Our own script averages the atoms' charges, and gives any maximum of the density on a bond between two like atoms of a non-metal or metalloid to those atoms.", "Electrons between the atoms, as in an electride, count as an atom's unless the density has a maximum there.", "The values leave out spin–orbit coupling.", "The remaining notes are on the crystal's structure and ground state.", "r²SCAN puts Eu's filled 4f levels too high, which narrows the gap of a compound of divalent Eu or closes it, and its volume can be 5% too small."], "caution": "The crystal's structure or ground state is in some doubt; see the notes after the results.", "values": {"mean_charges_e": {"K": 0.81, "Eu": 1.53, "Zn": 0.51, "Te": -0.95}, "mean_basin_volumes_Å3": {"K": 22.5, "Eu": 20.0, "Zn": 16.7, "Te": 47.3}}, "structure": {"cell": {"a": 4.394, "b": 15.283, "c": 11.976}, "sites": [["K", "4c", 0, 0.2541, 0.25], ["Eu", "4a", 0, 0, 0], ["Zn", "4c", 0, 0.5404, 0.25], ["Te", "4c", 0, 0.9336, 0.25], ["Te", "8f", 0, 0.3624, 0.5679]], "relaxed_in": "r²SCAN+rVV10", "starting_structure": "a guess, made by putting other elements into a structure that a learned potential had relaxed, and scaling its cell"}, "ground_state": {"method": "r²SCAN+rVV10", "program": "our DFT code", "energy_above_hull_meV_per_atom": 44, "magnetic_order": "antiferromagnetic"}, "notes_on_the_results": {"notes": ["The remaining notes are on the crystal's structure and ground state.", "r²SCAN+rVV10 can choose the wrong magnetic order in a metal."]}, "run_times": {"this_property": ["Our DFT code, r²SCAN+rVV10 single point with Bader charges (24 atoms, 144 k-points, spin-polarised): 2.2 min on 16 vCPUs (AMD EPYC)."]}}